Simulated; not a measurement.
{"material": "Fm-3m PbS(100) on Pn-3m SiC₂N₄(100)", "family": "junctions of semiconductors and insulators", "design": {"substrate": "SiC2N4", "film": "PbS", "fit": 1}, "method": "One abrupt interface between two stoichiometric slabs in vacuum, at 0 K, with the film strained to the substrate. Indices are on the axes of each space group's standard setting. Each crystal was relaxed beforehand in r²SCAN+rVV10 in VASP. The learned potential PET-MAD ranked its faces and endings, and with D3 chose the arrangement, and but for magnetic metals and some other magnets set the film's thinning and inner displacements and each slab's far face, which DFT holds as they are. r²SCAN+rVV10 in our DFT code (PAW, 480 eV, dipole correction) relaxed up to 6 Å on each side of the interface, and the same atoms of each slab alone, for up to three pairs of endings. The values are those of the pair with the highest work of separation less the cost of its two cuts, which is the potential's less what the bare slabs gain in DFT. That pair's bare substrate is then looked up in a table, made once beforehand, of the slabs that this library's calculations relaxed for the same cut of that face. The lowest in the same cell and on the same k-mesh is taken, unless one on another mesh, or in a smaller cell that tiles this one, is clearly lower. Any with more paired anions is passed over. The table's slab is run as it stands, in this cell and on this k-mesh, and here it's 0.84 J/m² lower than the search's own. So the work of separation, the substrate's bare levels and the dipole are that slab's. The bare film is the search's own, and may not be its lowest. The film is then joined to that slab again, as it is wherever under 0.5 J/m² of work is left. On that build the new cell ends 0.31 J/m² below the first, so it's reported, and its positions from the learned potential are that placing's. The single points of both bare slabs are then that build's too, as are the bulk runs that line the slabs up. HSE06's edges are from an earlier build, and keep the places that they have there against the middle of r²SCAN+rVV10's gap. Band edges are those of the unstrained bulk crystals in HSE06, plus any spin–orbit shift, lined up by the atoms' potentials in each slab's middle, and followed to the interface along any field there. The spin–orbit shifts of PbS are HSE06's own, on that build. They're how far the whole zone's edges move, against the mean potential, when the coupling is turned on.", "check_against_measurements": {"summary": "The valence offsets were compared with published measurements on 103 pairs, whatever face was measured, and the conduction offsets on 40, many of them derived from measured gaps. They were 0.91 and 0.93 eV off (root mean square). Half of the valence offsets were within 0.38 eV, but 19 missed by over 1 eV, and the worst by 3.9 eV. Sorted afterwards, those with a face that is said to be made neutral by a partly filled plane, or with a warning of a field, did no better than predicting no change, and those with a gap of over 6 eV were about 1.2 eV off. The work and the dipole are unchecked. About a fifth of the library was added after this comparison: most of its magnets, ordered alloys and semimetals, every crystal of over 24 atoms, and those with Pr, Nd or a noble gas.", "properties": {"valence offset": {"bar": "missed, with a mean error in a change of 0.92 eV, against a bar of 0.35 and 1.76 for predicting no change", "least_change_taken_as_resolved": "0.95 eV"}, "conduction offset": {"bar": "missed, with a mean error in a change of 0.70 eV, against a bar of 0.35 and 1.42 for predicting no change", "least_change_taken_as_resolved": "0.95 eV"}}}, "known_limit": "Our DFT code often warns that a k-mesh, which is shifted off Γ, lacks the crystal's symmetry. For 107 bulk crystals with that warning, the HSE06 gaps were within 0.1 eV of VASP's. Its effect on the slabs is untested.", "warnings": ["Nothing tests how far the two crystals would react in time, or whether this interface could be grown. Other faces, endings or oxygen contents can give very different values."], "caution": "Some of these results are doubtful; see the notes after them.", "substrate": {"formula": "SiC2N4", "space_group": "Pn-3m", "lattice_lengths_A": [6.639, 6.639, 6.639], "face": "(100)", "cells_in_the_ending": 1, "outer_planes_before_relaxing": "N, C at 0.7 Å, N at 1.4 Å, Si at 2.4 Å (the cut goes through a plane of N₂, and leaves it partly filled, with N)", "on_the_relaxed_bare_face": "each element's outermost atom lies at a depth of 0.0 Å for N, 0.0 Å for C and 0.8 Å for Si", "hse06_gap_eV": 5.56, "r2scan_rvv10_gap_without_spin_orbit_coupling_eV": 4.79, "spin_orbit_coupling_included": false, "bare_ionisation_energy_eV": 7.44, "bare_electron_affinity_eV": 1.87}, "film": {"formula": "PbS", "space_group": "Fm-3m", "lattice_lengths_A": [5.944, 5.944, 5.944], "face": "(100)", "cells_in_the_ending": 1, "outer_planes_before_relaxing": "PbS, PbS at 3.0 Å", "on_the_relaxed_bare_face": "each element's outermost atom lies at a depth of 0.0 Å for Pb and 0.0 Å for S", "note": "The lattice lengths are the unstrained crystal's, and the bare levels the strained film's.", "hse06_gap_eV": 0.3, "r2scan_rvv10_gap_without_spin_orbit_coupling_eV": 0.59, "spin_orbit_coupling_included": true, "bare_ionisation_energy_eV": 4.4, "bare_electron_affinity_eV": 4.1}, "fit": "5 cells of PbS(100) on 2 of SiC₂N₄(100), with [031] along [011], in 88.2 Å² and 164 atoms; the film is strained by −0.1% and −0.1% in the plane and +0.3% along its normal", "values": {"valence_offset_eV": 3.24, "conduction_offset_eV": -2.02, "work_of_separation_J_per_m2": 0.16, "shortest_distance_across_A": 3.24, "interface_dipole_eV": 0.21, "alignment": "straddling (type I), with the lower conduction edge in PbS and the higher valence edge in PbS"}, "standard_errors": {}, "definitions": {"valence_offset_eV": "The film's valence edge less the substrate's.", "conduction_offset_eV": "The film's conduction edge less the substrate's.", "work_of_separation_J_per_m2": "The energy to part the interface into two relaxed slabs, with the film still strained.", "shortest_distance_across_A": "The shortest distance between an atom of the substrate and one of the film.", "interface_dipole_eV": "How far joining raises the film's levels against the substrate's, from where a common vacuum level puts them."}, "search": ["the learned potential PET-MAD, with D3's dispersion, relaxed 32 placings, and has a work of separation of 0.76 J/m² for the first joined cell, against its own bare slabs", "SiC₂N₄ ends, before relaxing and in one cell of its face, in N, C at 0.7 Å, N at 1.4 Å, Si at 2.4 Å (the cut goes through a plane of N₂, and leaves it partly filled, with N)", "PbS ends, before relaxing and in one cell of its face, in PbS, PbS at 3.0 Å"], "other_endings": [], "bonding": "shortest distance across 3.24 Å (Pb–N, the film's atom first); contacts within 1.17 times their covalent radii and 0.7 Å of both atoms' shortest: none", "structure": {"cell_A": [[6.639, 6.639, 0.0], [-6.639, 6.639, 0.0], [0.0, 0.0, 56.0]], "symbols": "N C N Si N N C C N N Si N N C C N N Si N N C C N N Si N N C C N N Si N N C C N N Si N C N N C N Si N N C C N N Si N N C C N N Si N N C C N N Si N N C C N N Si N N C C N N Si N C N Pb S Pb S Pb S Pb S Pb S Pb S Pb S Pb S Pb S Pb S Pb S Pb S Pb S Pb S Pb S Pb S Pb S Pb S Pb S Pb S Pb S Pb S Pb S Pb S Pb S Pb S Pb S Pb S Pb S Pb S Pb S Pb S Pb S Pb S Pb S Pb S Pb S Pb S Pb S Pb S", "substrate_atoms": 84, "positions_from_the_learned_potential_A": [[-0.39, 7.0, 7.12], [-0.69, 7.78, 7.94], [-0.93, 8.72, 8.82], [-2.16, 9.01, 9.79], [-3.49, 8.05, 10.03], [-2.26, 10.44, 10.65], [-4.54, 7.9, 10.61], [-1.52, 11.4, 10.8], [1.05, 1.08, 11.16], [5.75, 5.76, 10.98], [-6.59, 6.68, 12.05], [-0.97, 7.61, 12.98], [0.97, 5.67, 12.98], [-1.66, 8.3, 13.67], [1.66, 4.98, 13.67], [-2.35, 8.99, 14.37], [2.35, 4.29, 14.37], [3.32, 3.32, 15.33], [-4.29, 8.99, 16.3], [4.29, 4.29, 16.3], [-4.98, 8.3, 16.99], [4.98, 4.98, 16.99], [-5.67, 7.61, 17.69], [-0.97, 12.31, 17.69], [0.0, 0.0, 18.65], [-0.97, 7.61, 19.62], [0.97, 5.67, 19.62], [-1.66, 8.3, 20.31], [1.66, 4.98, 20.31], [-2.35, 8.99, 21.01], [2.35, 4.29, 21.01], [-2.95, 10.33, 21.87], [-3.64, 9.63, 23.26], [-1.79, 11.48, 22.36], [-4.44, 8.76, 22.98], [-1.1, 12.12, 23.12], [-5.25, 7.89, 22.73], [-0.41, 12.77, 23.88], [-5.86, 7.3, 24.24], [-0.03, 4.47, 25.05], [0.06, 3.25, 25.01], [0.16, 2.04, 25.05], [6.24, 7.0, 7.12], [-0.69, 1.15, 7.94], [-0.93, 2.08, 8.82], [-2.16, 2.37, 9.79], [3.15, 8.05, 10.03], [-2.26, 3.8, 10.65], [2.1, 7.9, 10.61], [-1.52, 4.76, 10.8], [1.05, 7.72, 11.16], [-0.89, 5.76, 10.98], [0.05, 6.68, 12.05], [5.67, 7.61, 12.98], [-5.67, 5.67, 12.98], [-1.66, 1.66, 13.67], [-4.98, 4.98, 13.67], [-2.35, 2.35, 14.37], [-4.29, 4.29, 14.37], [-3.32, 3.32, 15.33], [2.35, 8.99, 16.3], [-2.35, 4.29, 16.3], [1.66, 8.3, 16.99], [-1.66, 4.98, 16.99], [0.97, 7.61, 17.69], [-0.97, 5.67, 17.69], [0.0, 6.64, 18.65], [5.67, 7.61, 19.62], [-5.67, 5.67, 19.62], [-1.66, 1.66, 20.31], [-4.98, 4.98, 20.31], [-2.35, 2.35, 21.01], [-4.29, 4.29, 21.01], [2.93, 9.57, 21.86], [1.77, 8.4, 22.31], [-3.03, 3.6, 23.28], [1.13, 7.71, 23.07], [-2.16, 4.4, 22.99], [0.48, 7.02, 23.83], [-1.29, 5.21, 22.73], [-0.68, 5.83, 24.22], [-4.48, 6.66, 25.06], [-3.27, 6.56, 25.01], [-2.05, 6.46, 25.04], [1.11, 11.58, 48.88], [2.43, 8.94, 48.83], [2.44, 8.93, 46.06], [1.1, 11.59, 46.1], [1.11, 11.59, 42.95], [2.44, 8.93, 42.95], [2.44, 8.93, 39.97], [1.11, 11.59, 39.97], [1.11, 11.59, 36.99], [2.44, 8.93, 36.99], [2.44, 8.93, 34.01], [1.11, 11.59, 34.01], [1.1, 11.58, 30.9], [2.43, 8.93, 30.85], [2.44, 8.93, 28.08], [1.1, 11.59, 28.12], [3.76, 6.27, 48.88], [-1.56, 10.27, 48.83], [-1.55, 10.26, 46.06], [3.76, 6.28, 46.1], [3.76, 6.27, 42.95], [-1.55, 10.26, 42.95], [-1.55, 10.26, 39.97], [3.76, 6.27, 39.97], [3.76, 6.27, 36.99], [-1.55, 10.26, 36.99], [-1.55, 10.26, 34.01], [3.76, 6.27, 34.01], [3.76, 6.27, 30.9], [-1.56, 10.26, 30.85], [-1.55, 10.26, 28.08], [3.75, 6.28, 28.12], [-4.21, 8.93, 48.88], [-2.89, 6.28, 48.83], [-2.88, 6.28, 46.06], [-4.21, 8.94, 46.1], [-4.2, 8.93, 42.95], [-2.88, 6.27, 42.95], [-2.88, 6.27, 39.97], [-4.2, 8.93, 39.97], [-4.2, 8.93, 36.99], [-2.88, 6.27, 36.99], [-2.88, 6.27, 34.01], [-4.2, 8.93, 34.01], [-4.21, 8.93, 30.9], [-2.88, 6.28, 30.85], [-2.87, 6.27, 28.08], [-4.21, 8.94, 28.12], [-1.55, 3.61, 48.88], [-0.23, 0.97, 48.83], [-0.22, 0.96, 46.06], [-1.55, 3.62, 46.1], [-1.55, 3.62, 42.95], [-0.22, 0.96, 42.95], [-0.22, 0.96, 39.97], [-1.55, 3.62, 39.97], [-1.55, 3.62, 36.99], [-0.22, 0.96, 36.99], [-0.22, 0.96, 34.01], [-1.55, 3.62, 34.01], [-1.55, 3.62, 30.9], [-0.23, 0.97, 30.85], [-0.22, 0.96, 28.08], [-1.56, 3.63, 28.12], [-0.22, 7.6, 48.88], [1.1, 4.95, 48.83], [1.11, 4.95, 46.06], [-0.22, 7.61, 46.1], [-0.22, 7.6, 42.95], [1.11, 4.95, 42.95], [1.11, 4.95, 39.97], [-0.22, 7.6, 39.97], [-0.22, 7.6, 36.99], [1.11, 4.95, 36.99], [1.11, 4.95, 34.01], [-0.22, 7.6, 34.01], [-0.22, 7.6, 30.9], [1.1, 4.95, 30.85], [1.11, 4.94, 28.08], [-0.23, 7.61, 28.12]], "relaxed_positions_A": [[-0.39, 7.0, 7.12], [-0.69, 7.78, 7.94], [-0.93, 8.72, 8.82], [-2.16, 9.01, 9.79], [-3.49, 8.05, 10.03], [-2.26, 10.44, 10.65], [-4.54, 7.9, 10.61], [-1.52, 11.4, 10.8], [1.05, 1.08, 11.16], [5.75, 5.76, 10.98], [-6.59, 6.68, 12.05], [-0.97, 7.61, 12.98], [0.97, 5.67, 12.98], [-1.66, 8.3, 13.67], [1.66, 4.98, 13.67], [-2.35, 8.99, 14.37], [2.35, 4.29, 14.37], [3.32, 3.32, 15.33], [-4.29, 8.99, 16.3], [4.29, 4.29, 16.3], [-4.98, 8.3, 16.99], [4.98, 4.98, 16.99], [-5.67, 7.61, 17.69], [-0.97, 12.31, 17.69], [0.0, 0.0, 18.65], [-0.97, 7.61, 19.62], [0.97, 5.67, 19.62], [-1.66, 8.3, 20.31], [1.66, 4.98, 20.31], [-2.35, 8.99, 21.01], [2.35, 4.29, 21.01], [-2.93, 10.35, 21.85], [-3.61, 9.67, 23.27], [-1.77, 11.5, 22.3], [-4.46, 8.85, 22.98], [-1.1, 12.16, 23.06], [-5.31, 8.03, 22.71], [-0.42, 12.82, 23.82], [-5.89, 7.36, 24.19], [-0.01, 4.5, 25.05], [0.04, 3.28, 25.02], [0.11, 2.06, 25.06], [6.24, 7.0, 7.12], [-0.69, 1.15, 7.94], [-0.93, 2.08, 8.82], [-2.16, 2.37, 9.79], [3.15, 8.05, 10.03], [-2.26, 3.8, 10.65], [2.1, 7.9, 10.61], [-1.52, 4.76, 10.8], [1.05, 7.72, 11.16], [-0.89, 5.76, 10.98], [0.05, 6.68, 12.05], [5.67, 7.61, 12.98], [-5.67, 5.67, 12.98], [-1.66, 1.66, 13.67], [-4.98, 4.98, 13.67], [-2.35, 2.35, 14.37], [-4.29, 4.29, 14.37], [-3.32, 3.32, 15.33], [2.35, 8.99, 16.3], [-2.35, 4.29, 16.3], [1.66, 8.3, 16.99], [-1.66, 4.98, 16.99], [0.97, 7.61, 17.69], [-0.97, 5.67, 17.69], [0.0, 6.64, 18.65], [5.67, 7.61, 19.62], [-5.67, 5.67, 19.62], [-1.66, 1.66, 20.31], [-4.98, 4.98, 20.31], [-2.35, 2.35, 21.01], [-4.29, 4.29, 21.01], [2.93, 9.57, 21.85], [1.76, 8.4, 22.28], [-3.04, 3.58, 23.28], [1.12, 7.71, 23.05], [-2.16, 4.37, 23.0], [0.48, 7.02, 23.81], [-1.28, 5.17, 22.74], [-0.68, 5.85, 24.2], [-4.5, 6.7, 24.95], [-3.29, 6.6, 24.91], [-2.07, 6.49, 24.99], [1.1, 11.57, 48.85], [2.42, 8.93, 48.8], [2.43, 8.92, 46.03], [1.1, 11.58, 46.07], [1.1, 11.58, 42.92], [2.43, 8.92, 42.92], [2.43, 8.92, 39.94], [1.1, 11.58, 39.94], [1.1, 11.58, 36.96], [2.43, 8.92, 36.96], [2.43, 8.92, 33.98], [1.1, 11.58, 33.98], [1.1, 11.57, 30.9], [2.43, 8.92, 30.86], [2.44, 8.95, 28.07], [1.09, 11.55, 28.1], [3.76, 6.26, 48.85], [-1.56, 10.25, 48.8], [-1.55, 10.25, 46.03], [3.76, 6.27, 46.07], [3.76, 6.26, 42.92], [-1.55, 10.25, 42.92], [-1.55, 10.25, 39.94], [3.76, 6.26, 39.94], [3.76, 6.26, 36.96], [-1.55, 10.25, 36.96], [-1.55, 10.25, 33.98], [3.76, 6.26, 33.98], [3.76, 6.27, 30.9], [-1.55, 10.24, 30.85], [-1.54, 10.27, 28.06], [3.76, 6.25, 28.09], [-4.21, 8.91, 48.85], [-2.89, 6.27, 48.8], [-2.88, 6.26, 46.03], [-4.21, 8.93, 46.07], [-4.21, 8.92, 42.92], [-2.88, 6.26, 42.92], [-2.88, 6.26, 39.94], [-4.21, 8.92, 39.94], [-4.21, 8.92, 36.96], [-2.88, 6.26, 36.96], [-2.88, 6.26, 33.98], [-4.21, 8.92, 33.98], [-4.21, 8.93, 30.91], [-2.88, 6.26, 30.93], [-2.86, 6.28, 28.16], [-4.21, 8.9, 28.1], [-1.55, 3.6, 48.85], [-0.23, 0.96, 48.8], [-0.22, 0.95, 46.03], [-1.55, 3.61, 46.07], [-1.55, 3.61, 42.92], [-0.22, 0.95, 42.92], [-0.22, 0.95, 39.94], [-1.55, 3.61, 39.94], [-1.55, 3.61, 36.96], [-0.22, 0.95, 36.96], [-0.22, 0.95, 33.98], [-1.55, 3.61, 33.98], [-1.55, 3.6, 30.92], [-0.22, 0.95, 30.9], [-0.22, 0.99, 28.1], [-1.56, 3.58, 28.12], [-0.22, 7.59, 48.85], [1.09, 4.94, 48.8], [1.11, 4.94, 46.03], [-0.23, 7.6, 46.07], [-0.22, 7.59, 42.92], [1.1, 4.94, 42.92], [1.1, 4.94, 39.94], [-0.22, 7.59, 39.94], [-0.22, 7.59, 36.96], [1.1, 4.94, 36.96], [1.1, 4.94, 33.98], [-0.22, 7.59, 33.98], [-0.22, 7.6, 30.9], [1.1, 4.94, 30.9], [1.13, 4.96, 28.1], [-0.23, 7.56, 28.09]], "largest_force_eV_per_A": 0.035}, "notes_on_the_results": {"warnings": ["SiC₂N₄'s bare levels, and so the dipole, are those of its partly filled plane, and may be far from a real surface's. So may the line-up, where the crystals hardly bond.", "Spin–orbit coupling may close or invert PbS's gap, so its edges may be out by a few tenths of an eV.", "The joined cell has rearranged, moving an atom of N in SiC₂N₄ by 3.6 Å, and another search could end elsewhere.", "Alone, the slab of SiC₂N₄ has rearranged, moving an atom of N by 3.5 Å, much as in the joined cell. Its bare levels are that slab's, and the work is measured against it.", "In the joined cell, through much of the slab of SiC₂N₄, some distances between neighbours have changed by about 1.1 Å beyond any strain, so it may no longer have the structure that is named.", "The comparison with measurements had each search's own bare slabs and joined cell, so it doesn't test a work that is found this way.", "The comparison with measurements had no search of the whole zone, and took every spin–orbit shift from r²SCAN, so it doesn't test how the edges of PbS are found here."]}, "run_times": ["structure search with the learned potential PET-MAD and D3 (164 atoms): 509 s on 16 vCPUs (Intel Xeon).", "r²SCAN+rVV10 potentials and edges of a bulk crystal in our DFT code, 2 runs (2 to 14 atoms): 5 s each on 16 vCPUs (AMD EPYC).", "HSE06 band edges of a bulk crystal in our DFT code, 2 runs (2 to 14 atoms): 7 to 8 s each on 16 vCPUs (AMD EPYC).", "r²SCAN+rVV10 relaxation of a slab in our DFT code, 4 runs (80 to 164 atoms): 40 to 548 s each on 16 vCPUs (AMD EPYC, Intel Xeon).", "r²SCAN+rVV10 single point of a slab in our DFT code, 3 runs (80 to 164 atoms): 21 to 129 s each on 16 vCPUs (Intel Xeon).", "r²SCAN+rVV10 single point of the table's slab in our DFT code (84 atoms): 171 s on 16 vCPUs (Intel Xeon).", "r²SCAN+rVV10 single point of a slab in our DFT code, 2 runs (164 atoms): 74 to 140 s each on 16 vCPUs (AMD EPYC, Intel Xeon).", "r²SCAN+rVV10 single point of a slab in our DFT code, 2 runs (80 to 84 atoms): 30 to 66 s each on 8 vCPUs (AMD EPYC, Intel Xeon).", "potentials and band edges of a bulk crystal in our DFT code, in r²SCAN+rVV10, 2 runs (2 to 14 atoms): 5 s each on 16 vCPUs (AMD EPYC, Intel Xeon).", "search of a film's placings with the learned potential PET-MAD and D3 (164 atoms): 83 s on 16 vCPUs (Intel Xeon).", "r²SCAN+rVV10 relaxation of a slab in our DFT code (164 atoms): 270 s on 16 vCPUs (Intel Xeon).", "HSE06 band edges of SiC₂N₄, at listed points and over the zone, in our DFT code (14 atoms): 13 s on 16 vCPUs (AMD EPYC).", "HSE06 band edges of PbS, at listed points and over the zone, in our DFT code (2 atoms): 9 s on 16 vCPUs (AMD EPYC).", "HSE06 band edges of PbS over the zone, without and with spin–orbit coupling, each started from r²SCAN, in our DFT code (2 atoms): 54 s on 16 vCPUs (Intel Xeon)."]}